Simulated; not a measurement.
{"series": "Pairs of La on a site of Zr with a defect between the sites in monoclinic ZrO2, at the charge -2", "what_changes": "the partner", "about": "These values are gathered from the members' own records, and the series may have further members that aren't given here. A pair of members is compared in the methods that have both. The methods disagree on it if two put it in opposite orders, each by more than any stated margin, and it's otherwise too close to tell if one is within that margin. Signs are counted likewise. A percentage is null where the mean size is within the margin. Agreement between methods doesn't show that they're right.", "quantities": [{"quantity": "the relaxation volume with the Fermi level tied to the valence band's edge, in Å³", "methods_and_checks": ["Plane-wave PAW DFT, from supercells' stresses, with each method on its own lattice. Against measurements, and as a share of their mean size, HSE06 missed the volumes of 12 dopants in Si, Ge, GaAs and diamond by 20% on average, the pressure shifts of 16 levels in Si, Ge, GaAs and InP by 19%, and the traceless dipoles of 6 defects in Si and diamond by 26%, with every clear sign right. Most of those levels' shifts are largely the band's own. No other host was checked, and so no oxide or nitride."], "members": [{"member": "an interstitial F", "HSE06": 15.0, "DD-r²SCAN": 18.3, "r²SCAN": 18.5}, {"member": "an interstitial H", "HSE06": 13.7, "DD-r²SCAN": 16.4, "r²SCAN": 16.5}], "agreement": {"margin": 0.7, "all methods": {"on_each_member's_sign": {"agree": 2, "disagree": 0}, "on_each_pair's_order": {"agree": 1, "disagree": 0}}, "DD-r²SCAN against HSE06": {"on_each_member's_sign": {"agree": 2, "disagree": 0}, "on_each_pair's_order": {"agree": 1, "disagree": 0}, "mean_difference": 3.0, "mean_absolute_difference_as_percent_of_the_mean_size": 20.9, "mean_absolute_difference_in_changes_between_members_as_percent_of_their_mean_size": 46.2}, "r²SCAN against HSE06": {"on_each_member's_sign": {"agree": 2, "disagree": 0}, "on_each_pair's_order": {"agree": 1, "disagree": 0}, "mean_difference": 3.15, "mean_absolute_difference_as_percent_of_the_mean_size": 22.0, "mean_absolute_difference_in_changes_between_members_as_percent_of_their_mean_size": 53.8}}}]}